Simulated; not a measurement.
{"property": "local vibrational modes of a defect", "host": "rock-salt MgO", "formula": "MgO", "defect": "F on a site of O paired with an interstitial H", "symbol": "F_O–H_i", "charge": "0", "space_group_of_the_host": "Fm-3m", "series": ["Local modes of an interstitial H paired with another defect, in rock-salt MgO", "Local modes of F_O–H_i in rock-salt MgO, by charge", "Local modes of F_O–H_i(0) across hosts"], "method": "Every value is calculated by DFT, and not measured, in the plane-wave PAW program VASP 6.6.1, and is in the meta-GGA r²SCAN unless it's under another method's name. The cell has 78 sites, on the lattice of r²SCAN in our DFT code, with one mean-value k-point, a cutoff of 500 eV and the PAW files F_GW_new, H_GW, Mg and O_GW_new. Each run began with a rough one in PBEsol. The form and spin that it starts from were the lowest at this charge in HSE06, in a search of many sites, shapes and spins in our DFT code, on an earlier build, in which this charge is stable for some Fermi levels. That leaves out states whose carrier spreads into the host's bands. Such a search misses a lower form in about 4% of cases. r²SCAN relaxed that start, and moved each light atom (H#2 and F#1) by ±0.02 Å along three axes. The other force constants began as the perfect supercell's in r²SCAN, with guessed springs for new bonds. Those that a local mode needs were then calculated, by further moves along it, until at least 95% of it lay along calculated moves. That analysis is by our own code. To compare methods, the screened hybrid HSE06 and the GGAs PBEsol and RPBE were each set to relax the defect in that cell, and to move it there along the highest of those modes, up to three (only the highest of a degenerate set), allowing for a small change in their shape. All keep that one lattice. Each method's own would change its values. There is no dispersion term, spin–orbit coupling, temperature or zero-point expansion of the lattice.", "lab_check": "For modes of H, r²SCAN passed a check against 43 measured lines, mostly stretches, in Si, Ge, III–V and II–VI compounds and oxides. Taking the anharmonic fundamental where one is given, it was 3.3% off on average and 12% at worst, and its changes between defects in one host were 15% off, with the right sign in all 61 that were over 3%. Ten of those stretches have only a harmonic value, which was 5% too high on average. With the same anharmonic shifts, HSE06 was about 4% off (mostly too high), PBEsol 6% (mostly too low) and RPBE 3%. For modes of heavier atoms, r²SCAN passed a check against 45 measured lines in semiconductors, with none in an oxide. It found no mode for one. Its harmonic values of the rest were 2.0% off on average and 9% at worst, and its changes between defects in one host were 8% off, with the right sign in 269 of the 270 that were over 3%. HSE06 was about 2% off, and PBEsol and RPBE 3 to 4% too low. Over both H and heavier atoms, 45 isotope shifts were 4.6% off. Most of the measured lines were read in abstracts, reviews and tables, and no mode in a gap of the host's bands was among them.", "known_error": "In 95 defects in oxides, nitrides and other crystals with wide gaps, a cell of about twice this size changed local modes by 0.5% on average and 2.6% at most, but for one that relaxed otherwise. A 2×2×2 k-mesh changed those of about 120 defects by 0.2% on average and 3% at most. Harder PAW files at 950 eV changed 115 defects' modes by 0.5% on average and 7% at most. Moving every atom changed three defects' by at most 0.2%. A mode near a band's edge can count as local in one cell and not in another, and one can be missed if it's weakly localised, above all in a gap, or if it lies mostly on a displaced neighbour. Under 1,000 cm⁻¹ HSE06's values, which come from its forces, are now and then rough. ", "definitions": "A local mode here lies outside the perfect crystal's phonon bands (over 1% above their top, or in a gap and 2.5% clear of them), and has at least 30% of its kinetic energy on the light atoms and their neighbours. The defect's other atoms may have modes of their own, which are given apart, and only where they were calculated and lie over 2% above the bands. The point group is that of the atoms within about 3 Å of the defect, to 0.05 Å. Modes that it makes degenerate are given as one, at their mean, since the cell's shape and its k-points can split them, and can lower the point group too. Wavenumbers are harmonic unless they're called anharmonic, and are for each element's commonest isotope. Whether a mode shows in infrared absorption or Raman scattering isn't calculated. A light atom's force constants and own wavenumbers are with every other atom held, along its three principal axes, and aren't lines of a spectrum. Its quartiles are those of the wavenumbers among which its kinetic energy along that axis is shared once all atoms move. Inside the host's bands these are rough, since they rest mostly on the perfect crystal's force constants, and are no sharp lines. A small v is a vacancy.", "structure_in_r²SCAN": {"shape": "One F lies 0.76 Å from a 6-fold site of O, with 1 H at 1.89 Å and 3 Mg at 1.89 Å. One H lies between the sites, with 3 Mg at 1.76 Å and 1 F at 1.89 Å. Those two atoms are 1.89 Å apart.", "point_group": "C3v", "atoms_Å": {"F#1": "0.000 0.000 0.000", "H#2": "-1.091 -1.090 1.096", "Mg#3": "-0.475 -0.478 2.630", "Mg#4": "-2.623 -0.474 0.479", "Mg#5": "-0.479 -2.624 0.480", "Mg#6": "-0.415 1.800 0.417", "Mg#7": "1.799 -0.417 0.419", "Mg#8": "-0.417 -0.414 -1.800"}, "largest_force_left_eV/Å": 0.003}, "electrons_in_r²SCAN": {"net_spin_μB": 0, "least_gap_within_one_spin_at_the_k_point_eV": 5.08, "energies_of_other_net_spins_above_it_unrelaxed_eV": {"2 μB": 5.62}}, "top_of_the_host's_phonon_bands_in_r²SCAN": "703 cm⁻¹, from the force constants of a perfect cell of 160 sites. Those lack the long-range field of the longest longitudinal optical waves, which may lie higher, or in a gap. Without that field a gap among the optical bands can also close, and a mode in it then isn't listed.", "local_modes": [{"r²SCAN_wavenumber_cm⁻¹": 1629, "degeneracy": 2, "split_in_this_cell_into_cm⁻¹": [1631, 1628], "lies": "132% above the host's phonon bands", "shares_of_its_kinetic_energy": {"H#2": 0.97}, "isotopes_in_r²SCAN": [{"change": "D in place of H at H#2", "wavenumber_cm⁻¹": 1171, "shift_cm⁻¹": -458.5, "ratio_of_H's_to_D's": 1.392}], "by_method_cm⁻¹": {"r²SCAN": 1631, "HSE06": 1621, "PBEsol": 1601, "RPBE": 1654}, "methods'_range_as_%_of_their_mean": 3.3}, {"r²SCAN_wavenumber_cm⁻¹": 1387, "degeneracy": 1, "lies": "97% above the host's phonon bands", "shares_of_its_kinetic_energy": {"H#2": 0.95, "F#1": 0.04}, "moves_for_a_longest_of_1": {"H#2": "-0.58 -0.58 0.57"}, "changes_of_bonds_with_those_moves": {"H#2–Mg#4": -0.1, "H#2–Mg#5": -0.11, "F#1–H#2": 1.05}, "direction_of_H#2's_move": "0° from a ⟨111⟩ direction", "isotopes_in_r²SCAN": [{"change": "D in place of H at H#2", "wavenumber_cm⁻¹": 1006, "shift_cm⁻¹": -380.3, "ratio_of_H's_to_D's": 1.378}], "by_method_cm⁻¹": {"r²SCAN": 1387, "HSE06": 1361, "PBEsol": 1296, "RPBE": 1339}, "methods'_range_as_%_of_their_mean": 6.8}], "light_atoms_in_r²SCAN": [{"atom": "H#2", "neighbours_Å": {"Mg#3": 1.763, "Mg#4": 1.763, "Mg#5": 1.763, "F#1": 1.892}, "principal_axes": [{"axis": "0.69 0.02 0.72", "force_constant_eV/Å²": 9.57, "own_wavenumber_cm⁻¹": 1607, "quartiles_cm⁻¹": [1630, 1630, 1630]}, {"axis": "0.43 -0.81 -0.39", "force_constant_eV/Å²": 9.54, "own_wavenumber_cm⁻¹": 1604, "quartiles_cm⁻¹": [1630, 1630, 1630]}, {"axis": "-0.58 -0.58 0.57", "force_constant_eV/Å²": 6.79, "own_wavenumber_cm⁻¹": 1354, "quartiles_cm⁻¹": [1390, 1390, 1390]}], "harmonic_zero_point_energy_saved_by_D_meV": 82}, {"atom": "F#1", "neighbours_Å": {"H#2": 1.892, "Mg#8": 1.893, "Mg#7": 1.893, "Mg#6": 1.893}, "principal_axes": [{"axis": "-0.42 -0.55 0.72", "force_constant_eV/Å²": 13.2, "own_wavenumber_cm⁻¹": 435, "quartiles_cm⁻¹": [210, 260, 460]}, {"axis": "-0.80 -0.15 -0.58", "force_constant_eV/Å²": 13.1, "own_wavenumber_cm⁻¹": 432, "quartiles_cm⁻¹": [220, 390, 550]}, {"axis": "-0.43 0.82 0.38", "force_constant_eV/Å²": 13.0, "own_wavenumber_cm⁻¹": 432, "quartiles_cm⁻¹": [210, 410, 560]}]}], "bonds_by_method_Å": {"mean from H#2 to Mg#3, Mg#4 and Mg#5": {"r²SCAN": 1.763, "HSE06": 1.765, "PBEsol": 1.766, "RPBE": 1.755}, "F#1–H#2": {"r²SCAN": 1.892, "HSE06": 1.887, "PBEsol": 1.885, "RPBE": 1.89}}, "host_crystal": {"primitive_cell_Å": ["2.1019 -2.1019 0.0000", "-2.1019 0.0000 -2.1019", "2.1019 2.1019 0.0000"], "supercell_matrices": {"78 sites": [[-1, 3, 1], [1, 3, 4], [4, 3, 2]]}}, "run_times": ["r²SCAN relaxation, force constants and local modes, in VASP, in the small cell (79 atoms): 1,984 s on 16 vCPUs (AMD EPYC).", "HSE06 relaxation and displacements, in VASP, in the small cell (79 atoms): 726 s on 32 vCPUs (Intel Xeon).", "PBEsol relaxation and displacements, in VASP, in the small cell (79 atoms): 184 s on 16 vCPUs (AMD EPYC).", "RPBE relaxation and displacements, in VASP, in the small cell (79 atoms): 193 s on 16 vCPUs (AMD EPYC).", "r²SCAN single point at another spin, in VASP, in the small cell (79 atoms): 89 s on 16 vCPUs (AMD EPYC)."]}